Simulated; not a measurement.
{"material": "amorphous Si₆₀Al₃₂Y₈ oxynitride with 10% N", "family": "silicate, aluminate and oxynitride glasses", "design": {"Al": 32, "Mg": 0, "Sr": 0, "La": 0, "Y": 8, "Sc": 0, "Ta": 0, "Ti": 0, "nitrogen": 10}, "nominal_atomic_percent": {"Si": 22.11, "Al": 11.79, "Y": 2.95, "O": 56.84, "N": 6.32}, "method": "One small cell of this glass, which a learned potential quenched from the melt. r²SCAN in the DFT code relaxed the atoms without spin, in a cell whose volume the potential had set, and HSE06 was run on the result. A gap lies between a cell's highest filled and lowest empty levels at Γ, so tail and defect states count. The formation energy is from the elements' crystals and O₂ and N₂ molecules, with no correction. The quench is many orders of magnitude faster than any real melt's, and the glass has no hydrogen or pores, so a deposited film may be denser or lighter. This composition may crystallise, unmix or lose nitrogen when it is really melted.", "check_against_measurements": "None of these values has been checked against measurements.", "atoms_in_the_cell": {"Al": 9, "N": 5, "O": 45, "Si": 18, "Y": 2}, "shows_crystalline_order": false, "formation_energy_ev_per_atom": -2.805, "r2scan_gap_ev": 3.462, "hse06_gap_ev": 4.369, "relaxation": {"converged": true, "steps": 6, "energy_change_ev": -0.123, "largest_force_left_ev_per_angstrom": 0.063}, "structure_from_the_learned_potential": {"cubic_cell_side_angstrom": 10.188, "positions_angstrom": {"Al": [[9.357, 8.441, 2.792], [4.671, 6.777, 1.618], [6.444, 3.523, 9.011], [6.229, 1.718, 1.431], [1.129, 0.429, 4.057], [7.519, 7.875, 0.179], [0.033, 2.988, 1.42], [6.311, 9.142, 2.157], [7.752, 2.118, 6.595]], "N": [[10.037, 4.69, 0.831], [8.805, 8.181, 4.517], [6.281, 6.758, 5.232], [6.478, 1.873, 9.805], [9.782, 4.81, 8.253]], "O": [[0.439, 10.054, 5.61], [8.318, 0.79, 5.002], [7.535, 4.502, 9.909], [4.007, 5.618, 0.509], [8.539, 9.058, 7.002], [8.657, 6.812, 9.746], [9.063, 2.497, 2.721], [7.173, 0.697, 2.627], [0.231, 1.646, 0.303], [1.818, 9.62, 0.642], [7.783, 5.76, 3.605], [3.713, 7.422, 5.539], [1.296, 2.108, 4.516], [9.797, 0.048, 3.073], [1.738, 3.71, 6.998], [4.803, 4.037, 8.744], [5.289, 2.8, 2.315], [1.381, 4.941, 3.706], [9.854, 9.582, 9.3], [4.539, 10.103, 8.807], [5.069, 1.437, 4.522], [6.203, 1.391, 6.862], [3.108, 7.565, 1.8], [8.807, 1.245, 7.779], [8.662, 5.862, 6.113], [0.652, 7.788, 2.171], [4.061, 6.48, 8.076], [7.214, 9.464, 9.231], [2.197, 5.003, 9.205], [5.295, 8.52, 3.416], [1.652, 6.361, 7.022], [3.536, 0.816, 6.594], [5.497, 0.053, 1.006], [6.009, 3.941, 4.585], [5.083, 5.759, 2.936], [2.273, 9.67, 3.246], [2.678, 8.666, 7.614], [1.863, 0.725, 8.583], [3.464, 3.433, 4.15], [7.316, 3.738, 7.415], [9.16, 3.162, 6.05], [5.441, 9.333, 5.864], [8.022, 8.627, 1.706], [5.923, 7.727, 0.877], [1.697, 3.063, 2.107]], "Si": [[3.191, 10.138, 7.939], [4.94, 2.918, 3.864], [5.154, 8.004, 4.968], [2.019, 8.716, 1.988], [8.989, 5.197, 9.829], [8.554, 1.135, 3.338], [9.081, 9.487, 5.541], [1.916, 3.437, 3.694], [7.988, 6.743, 4.937], [3.043, 7.199, 7.012], [8.738, 4.494, 6.949], [1.264, 4.981, 7.838], [3.849, 5.243, 9.149], [0.879, 0.335, 9.896], [8.599, 9.935, 8.357], [5.079, 0.72, 5.951], [5.871, 0.342, 9.599], [6.197, 5.474, 4.029]], "Y": [[0.762, 1.939, 6.774], [1.665, 5.557, 1.629]]}}, "structure_relaxed_by_dft": {"cubic_cell_side_angstrom": 10.188, "positions_angstrom": {"Al": [[9.365, 8.452, 2.795], [4.658, 6.739, 1.576], [6.433, 3.552, 9.008], [6.22, 1.709, 1.443], [1.132, 0.412, 4.059], [7.527, 7.852, 0.192], [0.013, 3.001, 1.429], [6.295, 9.115, 2.171], [7.776, 2.116, 6.596]], "N": [[10.009, 4.707, 0.858], [8.792, 8.168, 4.517], [6.27, 6.745, 5.223], [6.478, 1.897, 9.823], [9.777, 4.789, 8.255]], "O": [[0.454, 10.021, 5.614], [8.336, 0.794, 5.014], [7.502, 4.57, 9.899], [3.975, 5.578, 0.496], [8.543, 9.043, 7.006], [8.696, 6.831, 9.742], [9.031, 2.502, 2.723], [7.16, 0.68, 2.656], [0.227, 1.655, 0.298], [1.832, 9.634, 0.651], [7.788, 5.733, 3.618], [3.696, 7.438, 5.532], [1.288, 2.093, 4.524], [9.799, 0.048, 3.074], [1.729, 3.783, 6.898], [4.789, 4.027, 8.726], [5.281, 2.805, 2.305], [1.358, 4.935, 3.759], [9.883, 9.587, 9.298], [4.57, 10.101, 8.812], [5.062, 1.434, 4.517], [6.225, 1.384, 6.854], [3.113, 7.566, 1.788], [8.833, 1.245, 7.782], [8.649, 5.862, 6.122], [0.657, 7.802, 2.169], [4.037, 6.46, 8.059], [7.24, 9.467, 9.239], [2.182, 4.971, 9.158], [5.287, 8.52, 3.442], [1.627, 6.402, 7.019], [3.56, 0.823, 6.613], [5.519, 0.045, 1.006], [6.001, 3.937, 4.569], [5.091, 5.747, 2.913], [2.294, 9.678, 3.245], [2.701, 8.675, 7.624], [1.892, 0.749, 8.589], [3.45, 3.432, 4.139], [7.326, 3.723, 7.411], [9.174, 3.171, 6.04], [5.454, 9.33, 5.88], [8.012, 8.603, 1.727], [5.928, 7.704, 0.875], [1.67, 3.065, 2.126]], "Si": [[3.211, 10.141, 7.951], [4.928, 2.92, 3.856], [5.15, 7.997, 4.987], [2.032, 8.715, 1.988], [8.989, 5.206, 9.828], [8.553, 1.135, 3.345], [9.095, 9.47, 5.546], [1.897, 3.439, 3.702], [7.976, 6.725, 4.937], [3.037, 7.2, 7.009], [8.733, 4.492, 6.952], [1.245, 5.008, 7.811], [3.822, 5.219, 9.127], [0.894, 0.354, 9.901], [8.624, 9.934, 8.356], [5.091, 0.715, 5.949], [5.895, 0.36, 9.605], [6.19, 5.468, 4.011]], "Y": [[0.789, 2.0, 6.752], [1.64, 5.548, 1.678]]}}, "run_times": ["a learned potential's quench at 7 K/ps in LAMMPS, 4 melts to a run, 4 runs (399 atoms): 3,030 to 3,105 s each on 4 vCPUs (AMD EPYC).", "a learned potential's quench of 6 small cells in LAMMPS (79 atoms): 215 s on 4 vCPUs (AMD EPYC).", "r²SCAN relaxation, 6 runs (79 to 81 atoms): 35 to 114 s each on 16 vCPUs (Intel Xeon).", "r²SCAN single point, 6 runs (79 to 81 atoms): 6 to 15 s each on 16 vCPUs (Intel Xeon).", "HSE06 single point, 6 runs (79 to 81 atoms): 18 to 27 s each on 16 vCPUs (Intel Xeon)."]}